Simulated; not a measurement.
{"material": "I4/mmm MoSi₂(001) on Pmn2₁ Te₂SO₇(010)", "family": "metals on semiconductors and insulators", "design": {"substrate": "Te2SO7", "film": "MoSi2", "fit": 1}, "method": "One abrupt interface between two stoichiometric slabs in vacuum, at 0 K, with the film strained to the substrate. Indices are on the axes of each space group's standard setting. Each crystal was relaxed beforehand in r²SCAN+rVV10 in VASP. The learned potential PET-MAD ranked its faces and endings, and with D3 chose the arrangement, and but for magnetic metals and some other magnets set the film's thinning and inner displacements and each slab's far face, which DFT holds as they are. r²SCAN+rVV10 in our DFT code (PAW, 480 eV, dipole correction) relaxed up to 6 Å on each side of the interface, and the same atoms of each slab alone, for up to three pairs of endings. The values are those of the pair with the highest work of separation less the cost of its two cuts, which is the potential's less what the bare slabs gain in DFT. Band edges are those of the unstrained bulk crystals in HSE06, plus any spin–orbit shift from r²SCAN in VASP, lined up by the atoms' potentials in each slab's middle, and followed to the interface along any field there.", "check_against_measurements": {"summary": "The barriers were compared with published measurements on 249 pairs, whatever face was measured and with a pair's two barriers related by its measured gap, and were 0.45 eV off for electrons and 0.53 for holes (root mean square), with the largest misses on wide gaps. Their differences between two substrates under one metal beat predicting none, though for electrons only narrowly without the gaps of over 5 eV, but those between two metals on one substrate didn't: they were 0.44 eV off against 0.38, though 70% of those measured at 0.2 eV or more had the right sign. The works were compared with those of 62 pairs, mostly from liquid drops on ceramics or glass and then raised by 28% (the median by which the solid metals' calculated surface energies exceed their liquids' measured surface tensions), and were 0.76 J/m² too high on average, most of all on nitrides, SiC and diamond, and their differences were worse than predicting none (1.04 against 0.54 J/m²). The dipole is unchecked. Where two metals' barriers were calculated to differ by 0.65 eV or more, the measured difference was typically a third of that, so a ranking of metals is the calculation's, and may not hold in real contacts. The 25 electron barriers that were calculated at 0.6 eV or less, with 1.5 eV or more for holes, were 0.5 eV too low on average. About a fifth of the library was added after this comparison: most of its magnets, ordered alloys and semimetals, every crystal of over 24 atoms, and those with Pr, Nd or a noble gas. Eleven electron barriers with those metals, seven of them Cr's, were then 0.77 eV off, or 0.43 without Cr on BN, which was 2.2 eV too low. Three more were stopped unfinished.", "properties": {"electron barrier": {"bar": "missed, with an error in a change of substrate of 0.63 eV, against a bar of 0.40 and 1.31 for predicting no change", "least_change_taken_as_resolved": "0.65 eV"}, "hole barrier": {"bar": "missed, with an error in a change of substrate of 0.80 eV, against a bar of 0.40 and 1.71 for predicting no change", "least_change_taken_as_resolved": "0.8 eV"}}, "failed": {"a barrier's change between two metals on one substrate": "an error of 0.44 eV, against a bar of 0.40 and 0.38 for predicting no change", "work of separation": "an error in a change of 1.04 J/m², against a bar of 0.45 and 0.54 for predicting no change"}}, "known_limit": "Against measurements of liquid metals on crystals with a gap, this method's works of separation did worse than predicting no change. They are those of ideal, clean faces, and can be many times the measured ones, above all on diamond, SiC and nitrides.", "warnings": ["Nothing tests how far the two crystals would react in time, or whether this interface could be grown. Other faces, endings or oxygen contents can give very different values."], "caution": "Some of these results are doubtful; see the notes after them.", "substrate": {"formula": "Te2SO7", "space_group": "Pmn2_1", "lattice_lengths_A": [8.824, 6.931, 4.598], "face": "(010)", "cells_in_the_ending": 1, "outer_planes_before_relaxing": "O, SO₂ at 1.5 Å, O at 2.4 Å", "on_the_relaxed_bare_face": "each element's outermost atom lies at a depth of 0.0 Å for O, 1.3 Å for S and 3.3 Å for Te", "hse06_gap_eV": 4.83, "r2scan_rvv10_gap_without_spin_orbit_coupling_eV": 4.11, "spin_orbit_coupling_included": true, "bare_ionisation_energy_eV": 9.13, "bare_electron_affinity_eV": 4.31}, "film": {"formula": "MoSi2", "space_group": "I4/mmm", "lattice_lengths_A": [3.198, 3.198, 7.817], "face": "(001)", "cells_in_the_ending": 1, "outer_planes_before_relaxing": "Si, Mo at 1.3 Å, Si at 2.6 Å", "on_the_relaxed_bare_face": "each element's outermost atom lies at a depth of 0.0 Å for Si and 1.2 Å for Mo", "note": "The lattice lengths are the unstrained crystal's, and the bare levels the strained film's.", "bare_work_function_eV": 4.6}, "fit": "4 cells of MoSi₂(001) on 1 of Te₂SO₇(010), with [110] along [001], in 40.6 Å² and 96 atoms; the film is strained by +1.7% and −2.4% in the plane and +0.5% along its normal", "values": {"electron_barrier_eV": 0.4, "hole_barrier_eV": 4.42, "work_of_separation_J_per_m2": 0.21, "shortest_distance_across_A": 1.79, "interface_dipole_eV": -0.11}, "standard_errors": {}, "definitions": {"electron_barrier_eV": "The substrate's conduction edge less the Fermi level.", "hole_barrier_eV": "The Fermi level less the substrate's valence edge.", "work_of_separation_J_per_m2": "The energy to part the interface into two relaxed slabs, with the film still strained.", "shortest_distance_across_A": "The shortest distance between an atom of the substrate and one of the film.", "interface_dipole_eV": "How far joining raises the film's levels against the substrate's, from where a common vacuum level puts them."}, "search": ["the learned potential PET-MAD, with D3's dispersion, relaxed 32 placings, and has a work of separation of 0.71 J/m² for this one", "Te₂SO₇ ends, before relaxing and in one cell of its face, in O, SO₂ at 1.5 Å, O at 2.4 Å", "MoSi₂ ends, before relaxing and in one cell of its face, in Si, Mo at 1.3 Å, Si at 2.6 Å"], "other_endings": [], "bonding": "shortest distance across 1.79 Å (Si–O, the film's atom first); contacts within 1.17 times their covalent radii and 0.7 Å of both atoms' shortest: Si–O 2.5 per nm² at 1.79 Å", "structure": {"cell_A": [[4.598, 0.0, 0.0], [0.0, 8.824, 0.0], [0.0, 0.0, 48.0]], "symbols": "O S O O O Te Te O O O O O O Te Te O O O O S S O O O O Te Te O O O O O O Te Te O O O O S S O O O O Te Te O O O O O O Te Te O O O S O Si Mo Si Si Mo Si Si Mo Si Si Mo Si Si Mo Si Si Mo Si Si Mo Si Si Mo Si Si Mo Si Si Mo Si Si Mo Si Si Mo Si", "substrate_atoms": 60, "positions_from_the_learned_potential_A": [[0.32, 4.42, 6.54], [4.33, 4.42, 7.83], [3.46, 3.19, 8.05], [3.47, 5.64, 8.05], [0.73, 4.41, 8.96], [2.3, 2.67, 9.82], [2.3, 6.15, 9.82], [3.97, 1.97, 10.43], [3.97, 6.86, 10.44], [2.82, 4.41, 10.48], [0.51, 8.82, 11.77], [1.69, 2.4, 11.74], [1.68, 6.41, 11.74], [4.59, 1.78, 12.34], [4.59, 7.05, 12.35], [0.14, 4.41, 13.34], [3.02, 0.0, 13.47], [1.1, 1.22, 14.26], [1.1, 7.6, 14.26], [1.94, 0.0, 14.47], [4.24, 4.41, 14.71], [3.4, 3.19, 14.92], [3.4, 5.63, 14.92], [0.72, 4.41, 15.71], [2.43, 0.0, 15.84], [2.28, 2.64, 16.82], [2.28, 6.18, 16.82], [4.0, 2.09, 17.4], [4.0, 6.73, 17.4], [2.72, 4.41, 17.42], [0.42, 0.0, 18.69], [1.7, 2.32, 18.71], [1.7, 6.5, 18.71], [4.58, 1.77, 19.29], [4.58, 7.06, 19.29], [0.14, 4.41, 20.27], [3.02, 0.0, 20.4], [1.1, 1.22, 21.19], [1.1, 7.6, 21.19], [1.94, 0.0, 21.4], [4.24, 4.41, 21.64], [3.4, 3.19, 21.85], [3.4, 5.63, 21.85], [0.72, 4.41, 22.64], [2.43, 0.0, 22.79], [2.27, 2.64, 23.65], [2.26, 6.18, 23.66], [3.97, 2.0, 24.3], [3.96, 6.82, 24.3], [2.8, 4.41, 24.28], [0.54, 8.82, 25.66], [1.65, 2.44, 25.63], [1.64, 6.36, 25.64], [4.57, 1.77, 26.17], [4.56, 7.04, 26.17], [2.99, 8.82, 27.15], [1.17, 1.21, 28.18], [1.17, 7.59, 28.17], [1.98, 8.81, 28.23], [2.77, 8.81, 29.52], [0.29, 6.6, 41.46], [2.59, 6.6, 40.2], [0.29, 6.6, 38.95], [2.59, 6.6, 37.64], [0.29, 6.6, 36.36], [2.59, 6.6, 35.08], [0.29, 6.6, 33.78], [2.58, 6.6, 32.51], [0.29, 6.6, 31.27], [0.29, 2.19, 41.46], [2.59, 2.19, 40.2], [0.29, 2.19, 38.95], [2.59, 2.19, 37.64], [0.29, 2.19, 36.36], [2.59, 2.19, 35.08], [0.29, 2.19, 33.78], [2.58, 2.19, 32.51], [0.28, 2.19, 31.27], [2.59, 8.81, 41.46], [0.29, 8.81, 40.2], [2.59, 8.81, 38.95], [0.29, 8.81, 37.64], [2.58, 8.81, 36.36], [0.29, 8.81, 35.08], [2.59, 8.81, 33.8], [0.29, 8.81, 32.51], [2.6, 8.81, 31.26], [2.59, 4.39, 41.46], [0.29, 4.39, 40.2], [2.59, 4.39, 38.95], [0.29, 4.39, 37.64], [2.58, 4.4, 36.36], [0.29, 4.4, 35.08], [2.59, 4.4, 33.78], [0.28, 4.39, 32.51], [2.58, 4.39, 31.26]], "relaxed_positions_A": [[0.32, 4.42, 6.54], [4.33, 4.42, 7.83], [3.46, 3.19, 8.05], [3.47, 5.64, 8.05], [0.73, 4.41, 8.96], [2.3, 2.67, 9.82], [2.3, 6.15, 9.82], [3.97, 1.97, 10.43], [3.97, 6.86, 10.44], [2.82, 4.41, 10.48], [0.51, 8.82, 11.77], [1.69, 2.4, 11.74], [1.68, 6.41, 11.74], [4.59, 1.78, 12.34], [4.59, 7.05, 12.35], [0.14, 4.41, 13.34], [3.02, 0.0, 13.47], [1.1, 1.22, 14.26], [1.1, 7.6, 14.26], [1.94, 0.0, 14.47], [4.24, 4.41, 14.71], [3.4, 3.19, 14.92], [3.4, 5.63, 14.92], [0.72, 4.41, 15.71], [2.43, 0.0, 15.84], [2.28, 2.64, 16.82], [2.28, 6.18, 16.82], [4.0, 2.09, 17.4], [4.0, 6.73, 17.4], [2.72, 4.41, 17.42], [0.42, 0.0, 18.69], [1.7, 2.32, 18.71], [1.7, 6.5, 18.71], [4.58, 1.77, 19.29], [4.58, 7.06, 19.29], [0.14, 4.41, 20.27], [3.02, 0.0, 20.4], [1.1, 1.22, 21.19], [1.1, 7.6, 21.19], [1.94, 0.0, 21.4], [4.24, 4.41, 21.64], [3.4, 3.19, 21.85], [3.4, 5.63, 21.85], [0.72, 4.41, 22.64], [2.44, 0.0, 22.77], [2.29, 2.64, 23.75], [2.29, 6.18, 23.75], [4.02, 2.07, 24.35], [4.02, 6.76, 24.35], [2.77, 4.41, 24.33], [0.5, 8.82, 25.66], [1.72, 2.41, 25.68], [1.72, 6.41, 25.68], [4.6, 1.8, 26.24], [4.59, 7.02, 26.24], [2.98, 8.82, 27.19], [1.15, 1.22, 28.2], [1.15, 7.59, 28.2], [1.98, 8.82, 28.27], [2.75, 8.81, 29.55], [0.29, 6.6, 41.49], [2.58, 6.6, 40.24], [0.28, 6.6, 38.98], [2.58, 6.6, 37.68], [0.28, 6.6, 36.4], [2.58, 6.6, 35.1], [0.28, 6.6, 33.8], [2.58, 6.6, 32.52], [0.28, 6.61, 31.31], [0.29, 2.19, 41.49], [2.58, 2.19, 40.24], [0.28, 2.19, 38.98], [2.58, 2.19, 37.68], [0.28, 2.19, 36.4], [2.58, 2.2, 35.1], [0.28, 2.19, 33.8], [2.58, 2.19, 32.52], [0.28, 2.19, 31.32], [2.58, 8.81, 41.49], [0.28, 8.81, 40.24], [2.58, 8.81, 38.98], [0.28, 8.81, 37.68], [2.58, 8.81, 36.4], [0.28, 8.81, 35.11], [2.58, 8.81, 33.84], [0.28, 8.81, 32.49], [2.57, 8.81, 31.33], [2.58, 4.39, 41.49], [0.28, 4.4, 40.24], [2.58, 4.4, 38.98], [0.28, 4.4, 37.68], [2.58, 4.4, 36.4], [0.28, 4.4, 35.1], [2.58, 4.4, 33.78], [0.28, 4.4, 32.5], [2.58, 4.4, 31.25]], "largest_force_eV_per_A": 0.06}, "notes_on_the_results": {"warnings": ["The slab of Te₂SO₇ carries a field, by which its levels are put 0.12 eV lower at the interface than in its middle. The values are less sure for that."]}, "run_times": ["structure search with the learned potential PET-MAD and D3 (96 atoms): 218 s on 16 vCPUs (AMD EPYC).", "r²SCAN+rVV10 potentials and edges of a bulk crystal in our DFT code (20 atoms): 8 s on 16 vCPUs (AMD EPYC).", "HSE06 band edges of a bulk crystal in our DFT code (20 atoms): 12 s on 16 vCPUs (Intel Xeon).", "r²SCAN+rVV10 relaxation of a slab in our DFT code, 3 runs (36 to 96 atoms): 45 to 680 s each on 16 vCPUs (AMD EPYC, Intel Xeon).", "r²SCAN+rVV10 single point of a slab in our DFT code, 3 runs (36 to 96 atoms): 66 to 321 s each on 16 vCPUs (Intel Xeon)."]}